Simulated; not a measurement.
{"series": "Re clusters on bare NiAl(110)", "what_changes": "the number of atoms", "about": "These values are gathered from the members' own records, and the series may have further members that aren't given here. A pair of members is compared in the methods that have both. The methods disagree on it if two put it in opposite orders, each by more than any stated margin, and it's otherwise too close to tell if one is within that margin. Signs are counted likewise. A percentage is null where the mean size is within the margin. Agreement between methods doesn't show that they're right.", "quantities": [{"quantity": "binding of the last atom, against a lone adatom, in eV", "methods_and_checks": ["Slab DFT in our DFT code, on the lowest flat and heaped clusters that a search with learned potentials and DFT found. Each semilocal method relaxed those, and any hybrid's or VASP's values are single points. A positive binding is a gain. One that breaks or much stretches a bond of the slab counts as reacted, and is used only where no other was found, or where most clusters react. A cluster is heaped if an atom sits on top of others, or stands over 1.2 Å above one and clearly further from the slab, so an upright one counts. Any other is called flat, and can be tilted, puckered or even three-dimensional. Either may be a saddle. This method missed our own marks against measurements. In r²SCAN+rVV10, dimers' binding on metals had a median error of 47% (0.09 eV; always guessing the measured median gives 34%), too strong in 6 of 14, with the right sign in 10 of 11 changes over 0.1 eV. Lone atoms' binding, nearly all on metals, had a median error of 26% (0.53 eV; always guessing the measured median gives 15%), too strong in 21 of 26, with the right sign in 48 of 62 changes over 0.1 eV. Whether the flat cluster of six is the lower gave the observed wetting in 50 of 59 pairs, and wrongly said 'wets' in 9 and 'does not wet' in 0, while guessing that metals alone are wetted gets 50. No nitride, silica or passivated face was among these. The search can miss a form's lowest cluster, and the slab, its mesh or a sheet's cell can be too small. A search of twice the effort from another seed, on 25 random pairs whose surface mostly stays intact, ended over 0.1 eV lower for 8 of 129 structures and as much higher for 1 (by at most 1.2 eV, or 11% of that one's binding against free atoms). It found 6 forms that the first hadn't, and missed 3. With a denser mesh (and a metal one layer thicker) or a wider sheet, the binding per atom of 12 clusters of four against free atoms moved by at most 0.09 eV (2%). Heaped less flat moved by at most 0.11 eV (10% of its mean size), but for one case whose new search missed the lowest heap, by 2.0 eV."], "members": [{"member": "2 atoms", "r²SCAN+rVV10": 1.47, "RPBE": 1.6}, {"member": "3 atoms", "r²SCAN+rVV10": 2.09, "RPBE": 2.2}, {"member": "4 atoms", "r²SCAN+rVV10": 3.1, "RPBE": 3.1}, {"member": "5 atoms", "note": "Its own record lists doubts.", "r²SCAN+rVV10": 1.52, "RPBE": 1.76}, {"member": "6 atoms", "note": "Its own record lists doubts.", "r²SCAN+rVV10": 2.69, "RPBE": 2.51}], "agreement": {"margin": 0.05, "RPBE against r²SCAN+rVV10": {"on_each_member's_sign": {"agree": 5, "disagree": 0}, "on_each_pair's_order": {"agree": 9, "disagree": 0, "too_close_to_tell": 1}, "mean_difference": 0.06, "mean_absolute_difference_as_percent_of_the_mean_size": 6.1, "mean_absolute_difference_in_changes_between_members_as_percent_of_their_mean_size": 21.9}}}, {"quantity": "energy per atom over the bulk metal, in eV", "methods_and_checks": ["Slab DFT in our DFT code, on the lowest flat and heaped clusters that a search with learned potentials and DFT found. Each semilocal method relaxed those, and any hybrid's or VASP's values are single points. A positive binding is a gain. One that breaks or much stretches a bond of the slab counts as reacted, and is used only where no other was found, or where most clusters react. A cluster is heaped if an atom sits on top of others, or stands over 1.2 Å above one and clearly further from the slab, so an upright one counts. Any other is called flat, and can be tilted, puckered or even three-dimensional. Either may be a saddle. This method missed our own marks against measurements. In r²SCAN+rVV10, dimers' binding on metals had a median error of 47% (0.09 eV; always guessing the measured median gives 34%), too strong in 6 of 14, with the right sign in 10 of 11 changes over 0.1 eV. Lone atoms' binding, nearly all on metals, had a median error of 26% (0.53 eV; always guessing the measured median gives 15%), too strong in 21 of 26, with the right sign in 48 of 62 changes over 0.1 eV. Whether the flat cluster of six is the lower gave the observed wetting in 50 of 59 pairs, and wrongly said 'wets' in 9 and 'does not wet' in 0, while guessing that metals alone are wetted gets 50. No nitride, silica or passivated face was among these. The search can miss a form's lowest cluster, and the slab, its mesh or a sheet's cell can be too small. A search of twice the effort from another seed, on 25 random pairs whose surface mostly stays intact, ended over 0.1 eV lower for 8 of 129 structures and as much higher for 1 (by at most 1.2 eV, or 11% of that one's binding against free atoms). It found 6 forms that the first hadn't, and missed 3. With a denser mesh (and a metal one layer thicker) or a wider sheet, the binding per atom of 12 clusters of four against free atoms moved by at most 0.09 eV (2%). Heaped less flat moved by at most 0.11 eV (10% of its mean size), but for one case whose new search missed the lowest heap, by 2.0 eV."], "members": [{"member": "2 atoms", "r²SCAN+rVV10": 3.12, "RPBE": 2.9}, {"member": "3 atoms", "r²SCAN+rVV10": 2.67, "RPBE": 2.43}, {"member": "4 atoms", "r²SCAN+rVV10": 2.19, "RPBE": 1.97}, {"member": "5 atoms", "note": "Its own record lists doubts.", "r²SCAN+rVV10": 2.22, "RPBE": 1.96}, {"member": "6 atoms", "note": "Its own record lists doubts.", "r²SCAN+rVV10": 2.04, "RPBE": 1.84}], "agreement": {"margin": 0.04, "RPBE against r²SCAN+rVV10": {"on_each_member's_sign": {"agree": 5, "disagree": 0}, "on_each_pair's_order": {"agree": 9, "disagree": 0, "too_close_to_tell": 1}, "mean_difference": -0.228, "mean_absolute_difference_as_percent_of_the_mean_size": 9.3, "mean_absolute_difference_in_changes_between_members_as_percent_of_their_mean_size": 5.3}}}, {"quantity": "heaped less flat, for the whole cluster (positive if flat is lower), in eV", "methods_and_checks": ["Slab DFT in our DFT code, on the lowest flat and heaped clusters that a search with learned potentials and DFT found. Each semilocal method relaxed those, and any hybrid's or VASP's values are single points. A positive binding is a gain. One that breaks or much stretches a bond of the slab counts as reacted, and is used only where no other was found, or where most clusters react. A cluster is heaped if an atom sits on top of others, or stands over 1.2 Å above one and clearly further from the slab, so an upright one counts. Any other is called flat, and can be tilted, puckered or even three-dimensional. Either may be a saddle. This method missed our own marks against measurements. In r²SCAN+rVV10, dimers' binding on metals had a median error of 47% (0.09 eV; always guessing the measured median gives 34%), too strong in 6 of 14, with the right sign in 10 of 11 changes over 0.1 eV. Lone atoms' binding, nearly all on metals, had a median error of 26% (0.53 eV; always guessing the measured median gives 15%), too strong in 21 of 26, with the right sign in 48 of 62 changes over 0.1 eV. Whether the flat cluster of six is the lower gave the observed wetting in 50 of 59 pairs, and wrongly said 'wets' in 9 and 'does not wet' in 0, while guessing that metals alone are wetted gets 50. No nitride, silica or passivated face was among these. The search can miss a form's lowest cluster, and the slab, its mesh or a sheet's cell can be too small. A search of twice the effort from another seed, on 25 random pairs whose surface mostly stays intact, ended over 0.1 eV lower for 8 of 129 structures and as much higher for 1 (by at most 1.2 eV, or 11% of that one's binding against free atoms). It found 6 forms that the first hadn't, and missed 3. With a denser mesh (and a metal one layer thicker) or a wider sheet, the binding per atom of 12 clusters of four against free atoms moved by at most 0.09 eV (2%). Heaped less flat moved by at most 0.11 eV (10% of its mean size), but for one case whose new search missed the lowest heap, by 2.0 eV."], "members": [{"member": "3 atoms", "r²SCAN+rVV10": 1.68, "RPBE": 1.27}, {"member": "4 atoms", "r²SCAN+rVV10": 1.89, "RPBE": 1.42}, {"member": "5 atoms", "note": "Its own record lists doubts.", "r²SCAN+rVV10": -0.27, "RPBE": -0.42}, {"member": "6 atoms", "note": "Its own record lists doubts.", "r²SCAN+rVV10": 0.35, "RPBE": 0.37}], "agreement": {"margin": 0.05, "RPBE against r²SCAN+rVV10": {"on_each_member's_sign": {"agree": 4, "disagree": 0}, "on_each_pair's_order": {"agree": 6, "disagree": 0}, "mean_difference": -0.252, "mean_absolute_difference_as_percent_of_the_mean_size": 25.1, "mean_absolute_difference_in_changes_between_members_as_percent_of_their_mean_size": 22.2}}}]}